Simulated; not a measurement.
{"material": "P-3m1 GeSb₄Te₇(0001) on R-3m Sb₂Te₃(0001)", "family": "junctions of semiconductors and insulators", "design": {"substrate": "Sb2Te3", "film": "GeSb4Te7", "fit": 1}, "method": "Our DFT code. r²SCAN+rVV10 with PAW at 480 eV and a dipole correction, on two stoichiometric slabs that meet at one interface, in vacuum. A metal's slab is about 12 Å thick, and another's about 18 to 22 Å, or less in the densest crystals. The learned potential PET-MAD, with D3, thins the strained film, relaxes each slab's far face, and searches the placings of a few stored endings. It moves a magnetic metal, and some other magnets, only as a whole, and those thin as a usual metal does. For up to three pairs of endings, DFT then relaxes up to 6 Å on each side of the interface, with the rest of the film rigid, and the same atoms of each slab alone. The values are those of the pair with the highest work of separation less the cost of its two cuts, which is the potential's less what the bare slabs gain in DFT. Band edges are the unstrained bulk crystals' in HSE06, plus spin–orbit shifts from r²SCAN in VASP where an element is as heavy as Cu (in a magnet, only with Se, Br, Te or I). They are lined up by the atoms' potentials in each slab's middle, and followed to the interface along any field there. Where a metal's carriers enter r²SCAN's own bands, they are read just behind the relaxed atoms. The crystals were relaxed once beforehand in VASP's r²SCAN+rVV10, and PET-MAD ranked their faces.", "check_against_measurements": {"summary": "The valence offsets were compared with published measurements on 103 pairs, whatever face was measured, and the conduction offsets on 40, many of them derived from measured gaps. They were 0.91 and 0.93 eV off (root mean square). Half of the valence offsets were within 0.38 eV, but 19 missed by over 1 eV, and the worst by 3.9 eV. Sorted afterwards, those with a face that is said to be made neutral by a partly filled plane, or with a warning of a field, did no better than predicting no change, and those with a gap of over 6 eV were about 1.2 eV off. The work and the dipole are unchecked. About a fifth of the library was added after this comparison: most of its magnets, ordered alloys and semimetals, every crystal of over 24 atoms, and those with Pr, Nd or a noble gas.", "properties": {"valence offset": {"bar": "missed, with a mean error in a change of 0.92 eV, against a bar of 0.35 and 1.76 for predicting no change", "least_change_taken_as_resolved": "0.95 eV"}, "conduction offset": {"bar": "missed, with a mean error in a change of 0.70 eV, against a bar of 0.35 and 1.42 for predicting no change", "least_change_taken_as_resolved": "0.95 eV"}}}, "known_limit": "Our DFT code often warns that a k-mesh, which is shifted off Γ, lacks the crystal's symmetry. For 107 bulk crystals with that warning, the HSE06 gaps were within 0.1 eV of VASP's. Its effect on the slabs is untested.", "no_result": "The band edges of bulk GeSb₄Te₇ couldn't be calculated, so no DFT was run on the interface. The electrons did not reach self-consistency.", "run_times": ["structure search with the learned potential PET-MAD and D3 (27 atoms): 74 s on 16 vCPUs (AMD EPYC).", "r²SCAN+rVV10 potentials and edges of a bulk crystal in our DFT code, 2 runs (5 to 12 atoms): 5 to 17 s each on 16 vCPUs (AMD EPYC).", "HSE06 band edges of a bulk crystal in our DFT code, 2 runs (5 to 12 atoms): 10 to 36 s each on 16 vCPUs (AMD EPYC)."]}